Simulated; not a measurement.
{"formula": "BaGeB2S6", "space_group": "P1", "property": "infrared spectrum", "method": {"name": "r²SCAN, from the harmonic vibrations at Γ and the Born charges", "program": "dft", "known_error": "In our tests of r²SCAN on 200 measured infrared and Raman lines of 41 crystals, half of the frequencies were within 1.6% and nine in ten within 7%, soft ones worst, but no intensity was compared with a measurement."}, "notes": ["By symmetry, the optical modes are 27A, seen in both Raman and infrared spectra.", "Only a few kinds of bond are examined in naming a mode's motion, so it may also stretch others.", "The lines are at their harmonic, transverse frequencies. Stability away from Γ wasn't calculated. Intensities are areas, averaged over directions and for a mole of the formula as it's written. A relative one has the largest as 100. Only the main shares of the kinetic energy are given.", "The remaining notes are on the crystal's structure and ground state.", "The gap in r²SCAN is typically 20 to 30% too narrow, by our tests."], "caution": "Some of these results are doubtful; see the notes after them.", "values": {"infrared_active_lines": 27, "strongest_line_cm-1": 582, "its_intensity_km_per_mol": 759, "total_intensity_km_per_mol": 3800, "highest_polar_longitudinal_frequency_cm-1": 710, "lines": [{"frequency_cm-1": 73, "symmetry": "A", "relative_intensity": 7, "raman_active": true, "kinetic_energy": "Ba 64%, S 21%"}, {"frequency_cm-1": 80, "symmetry": "A", "relative_intensity": 13, "raman_active": true, "kinetic_energy": "Ba 66%, S 22%"}, {"frequency_cm-1": 89, "symmetry": "A", "relative_intensity": 8, "raman_active": true, "kinetic_energy": "Ba 64%, S 22%"}, {"frequency_cm-1": 142, "symmetry": "A", "relative_intensity": 5, "raman_active": true, "kinetic_energy": "S 70%, Ge 26%"}, {"frequency_cm-1": 153, "symmetry": "A", "relative_intensity": 9, "raman_active": true, "kinetic_energy": "S 76%, Ge 16%"}, {"frequency_cm-1": 170, "symmetry": "A", "relative_intensity": 3, "raman_active": true, "kinetic_energy": "S 77%, Ge 17%"}, {"frequency_cm-1": 179, "symmetry": "A", "relative_intensity": 5, "raman_active": true, "kinetic_energy": "S 93%"}, {"frequency_cm-1": 190, "symmetry": "A", "relative_intensity": 0, "raman_active": true, "kinetic_energy": "S 96%"}, {"frequency_cm-1": 192, "symmetry": "A", "relative_intensity": 4, "raman_active": true, "kinetic_energy": "S 74%, Ge 22%"}, {"frequency_cm-1": 214, "symmetry": "A", "relative_intensity": 21, "raman_active": true, "kinetic_energy": "S 70%, Ge 27%"}, {"frequency_cm-1": 240, "symmetry": "A", "relative_intensity": 10, "raman_active": true, "kinetic_energy": "S 79%, Ge 15%"}, {"frequency_cm-1": 261, "symmetry": "A", "relative_intensity": 0, "raman_active": true, "kinetic_energy": "S 87%"}, {"frequency_cm-1": 276, "symmetry": "A", "relative_intensity": 0, "raman_active": true, "kinetic_energy": "S 92%"}, {"frequency_cm-1": 302, "symmetry": "A", "relative_intensity": 5, "raman_active": true, "kinetic_energy": "S 86%"}, {"frequency_cm-1": 319, "symmetry": "A", "relative_intensity": 3, "raman_active": true, "kinetic_energy": "S 91%"}, {"frequency_cm-1": 366, "symmetry": "A", "relative_intensity": 12, "raman_active": true, "kinetic_energy": "S 90%"}, {"frequency_cm-1": 387, "symmetry": "A", "relative_intensity": 18, "raman_active": true, "kinetic_energy": "S 87%"}, {"frequency_cm-1": 391, "symmetry": "A", "relative_intensity": 18, "raman_active": true, "kinetic_energy": "S 85%"}, {"frequency_cm-1": 397, "symmetry": "A", "relative_intensity": 7, "raman_active": true, "kinetic_energy": "S 91%"}, {"frequency_cm-1": 411, "symmetry": "A", "relative_intensity": 7, "raman_active": true, "kinetic_energy": "S 89%"}, {"frequency_cm-1": 427, "symmetry": "A", "relative_intensity": 14, "raman_active": true, "kinetic_energy": "S 80%, Ge 19%"}, {"frequency_cm-1": 571, "symmetry": "A", "relative_intensity": 31, "raman_active": true, "kinetic_energy": "B 87%", "motion": "stretches B–S"}, {"frequency_cm-1": 582, "symmetry": "A", "relative_intensity": 100, "raman_active": true, "kinetic_energy": "B 83%, S 17%", "motion": "stretches B–S"}, {"frequency_cm-1": 605, "symmetry": "A", "relative_intensity": 28, "raman_active": true, "kinetic_energy": "B 86%", "motion": "stretches B–S"}, {"frequency_cm-1": 629, "symmetry": "A", "relative_intensity": 81, "raman_active": true, "kinetic_energy": "B 85%", "motion": "stretches B–S"}, {"frequency_cm-1": 666, "symmetry": "A", "relative_intensity": 53, "raman_active": true, "kinetic_energy": "B 85%, S 15%", "motion": "stretches B–S"}, {"frequency_cm-1": 699, "symmetry": "A", "relative_intensity": 37, "raman_active": true, "kinetic_energy": "B 88%", "motion": "stretches B–S"}]}, "structure": {"cell": {"a": 5.808, "b": 5.972, "c": 6.098, "alpha": 103.01, "beta": 98.23, "gamma": 100.74}, "sites": [["Ba", "1a", 0, 0, 0], ["Ge", "1a", 0.5357, 0.7843, 0.3986], ["B", "1a", 0.3787, 0.5214, 0.799], ["B", "1a", 0.8047, 0.3826, 0.5618], ["S", "1a", 0.108, 0.2837, 0.5994], ["S", "1a", 0.2628, 0.562, 0.0903], ["S", "1a", 0.4233, 0.8278, 0.7372], ["S", "1a", 0.6011, 0.1292, 0.3068], ["S", "1a", 0.6758, 0.4229, 0.8352], ["S", "1a", 0.8702, 0.6635, 0.451]], "relaxed_in": "r²SCAN", "starting_structure": "a guess, made by putting other elements into another crystal's structure, and relaxing or resizing it with learned potentials"}, "ground_state": {"method": "r²SCAN", "program": "dft", "energy_above_hull_meV_per_atom": 0, "magnetic_order": "none"}, "notes_on_the_results": {"notes": ["The second strongest line, at 629 cm⁻¹, is 81% as strong as the strongest, so a small error could make them change places.", "The Born charges, as means over directions and each element's atoms, are 3.00 for Ba, 2.82 for Ge, 1.78 for B and −1.56 for S. A line's dipole needn't follow from the mean Born charges, since their principal values run from 1.42 to 2.07 for B and from −2.21 to −1.14 for S."]}, "run_times": {"this_property": ["r²SCAN DFPT Γ-point phonons, permittivity and Born charges with their ground state (10 atoms, 48 k-points, further k-points of its own for the field's response): 49 s on 16 vCPUs (Intel Xeon)."]}}